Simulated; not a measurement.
{"film": "amorphous InGaZnO₄ of low density (5.24 g/cm³)", "defect": "one added O", "series": "Added O atoms in amorphous InGaZnO₄ of low density (5.24 g/cm³), from site to site", "method": "Plane-wave PAW DFT in our DFT code, at the one k-point (¼, ¼, ¼) and at the film's own fixed lattice. r²SCAN found the structures, with the middle of a smooth cutoff at 330 eV in the searches and then at 540 eV. HSE06, DD-PBE0 and HISS are single points at those structures, at 510 eV. DD-PBE0 has 1/ε∞ = 0.307 of exact exchange, by the film's calculated ε∞, and HISS is a double range-separated hybrid. An even number of electrons was relaxed without spin, and then tested for a lower magnetic state in r²SCAN, but in the hybrids only at a peroxide's saddles with a narrow gap. \"HSE06, relaxed\" is no single point, but has each structure converged again in HSE06. At each charge DFT relaxed starting structures about the site. Where a first round of those gave a form of the wanted sort, with an even number of electrons, a learned potential proposed more. The lowest form of that sort was taken, which needn't be the lowest in the cell. Where hops were searched, it then settled, step by step, into any lower minimum that it reaches with its charge kept, either over less than 0.2 eV or, if that minimum is no hop away, by a way no higher than its lowest hop. The film wasn't annealed about it. At −2 the added O is an oxide ion like the rest, and is taken to be the one that is left over when all O are matched to the perfect film's sites by the least movement. At 0 two O are bonded, as a peroxide. The first starts lay within about 3.5 Å of the chosen O, and were followed wherever they relaxed to. The charge −1, which has one hole within 4.2 Å of the added O, was searched from their forms. A single hole counts as trapped if two atoms have at least 0.45 of its spin in r²SCAN, by Hirshfeld's moments. r²SCAN tends to spread a hole, and to distort the film too little about it. It may find none where a hybrid would, and the hybrids' single points may bind one too weakly. That, or a missed form, would make the correlation energy U too low. So a hole was also relaxed in HSE06 directly, with the metals pushed back from one O near the defect, and the spin set there. It began from r²SCAN's lowest minimum, or from the form with no hole, and r²SCAN's starts may include its result. In \"HSE06, relaxed\", levels and comparisons between sites take the lower of the two forms, unless that hole went over 4.2 Å away. Where it's over 0.1 eV the lower, those comparisons leave out the other methods' values that involve this charge, as a film's means always do. They leave out those values in every method where HSE06's hole didn't stay at the defect, and r²SCAN's lies over 0.2 eV above one that spread or went elsewhere. A hop moves the defect by over 1.5 Å, or changes which anions are bonded to each other. It keeps its charge all the way, and in r²SCAN has a barrier back of at least 0.15 eV. Ways on which the charge leaves for a band weren't aimed at, and don't count. An oxide ion often moves by pushing on the next, so any O within 3 Å of it may make that move. But where the spare's own place moves no more than 1.5 Å, it's called a rearrangement, and isn't ranked among the ion's hops. A peroxide's paths were searched without spin, so a lower one on which its two holes part would be missed. A hop's barrier is r²SCAN's highest saddle over the start, with no zero-point energy or correction for images. Where it has several, those within 0.1 eV of that one were tested too, and some lower ones, as where its prefactor is large. So was every saddle at which a peroxide's bond is over 1.6 Å long, or shared with a third O, as the hybrids raise those. Its rate adds the waiting time over any of them that lengthens the wait by a quarter or more in some method. An untested one may still be the slowest. A rate is along that one way, and counts no time in any minimum but the start. A hop's end may fall further. A single hop may be undone, so these aren't the activation energies of diffusion. Climbing-image nudged elastic bands (NEBs) ran towards the likeliest neighbouring minima. A saddle was sought at each hump, and any that converged was relaxed down both sides, until saddles, or NEBs with no hump, joined the two ends, or a few rounds had run. The lowest hops found are given, with each sort of end in turn. Rates are from harmonic transition-state theory with quantum modes and no thermal expansion, times Skodje and Truhlar's tunnelling factor for a parabolic barrier. A prefactor is one saddle's rate divided by exp(−barrier/kT), so it includes the zero-point energy, which the barrier leaves out. Every method's rate has r²SCAN's prefactor, in which any other mode within 15 cm⁻¹ of zero counts as 15. The modes are the whole cell's, at the lower cutoff. Structures and charges are r²SCAN's. A way that was still unjoined after a few rounds of NEBs was dropped, unless those put it under every joined hop, in which case more were run. In, Ga and Zn count as bonded to O, F or N within 2.65, 2.35 and 2.5 Å, and to Cl within 0.35 more. Two anions are bonded within 2.1 Å, or 2.3 with Cl. A metal's count of O leaves out an added O₂. Its bond to O is broken or made if it passes that length by 0.15 Å on both sides.", "film's_making": "The film is modelled by 8 cubic, periodic and stoichiometric cells of 168 atoms, with no surface and no hydrogen of their own. A learned potential cooled each from a melt, at 10 K/ps from 1,900 to 700 K, in a swollen box that it then released, which left it less dense, with wider voids. r²SCAN relaxed the cells to zero pressure, though a cube keeps a shear stress of about 1 GPa, and aged them: it put a vacancy (neutral, and +2) or a proton at each O, or a hydride beside each metal atom, relaxed, undid that and relaxed again, and kept any form that was over 0.04 eV lower with no O–O or metal–metal bond. A wider search can still find lower ones. A sputtered or ALD film isn't made so, and its structure may differ.", "known_errors": "At 14 sites of seven such defects in two compositions, r²SCAN's search was repeated with about twice the starts and paths. Two, of F and Cl in an O's place, found lower starts and hadn't ended. Of the others' 14 lowest barriers, eight stayed within 0.05 eV, and six fell, by 3 to 23%, so a lower hop is often missed. Converged again in cells four times as large, in r²SCAN at the lower cutoff, 13 barriers moved by 0.06 eV (root mean square; 4% of their mean), and one of them by about 20%. Another, which moves 26 atoms, didn't converge there. At the same structures, 94 r²SCAN barriers, none of them O₂'s, differed in VASP by 0.05 eV (root mean square; 4% of their mean), and the oxide ion's by 9%. Against the RPA at the same structures, 131 barriers of F, Cl, N₂ and the oxide ion differed by 8% in r²SCAN, 4% in HSE06, 5% in DD-PBE0 and 14% in HISS (root mean squares, over their mean of 1.3 eV). But 31 of a peroxide were on average 5% under the RPA's in r²SCAN, and 28% over it in HSE06, 33% in DD-PBE0 and 55% in HISS. These defects' prefactors weren't tested, and nor was the harmonic approximation.", "lab_check": "We know of no measured barrier or rate that is surely this defect's, so these values are unchecked.", "cell": {"atoms": "In24 Ga24 Zn24 O96", "side_Å": 13.43, "film's_density_g/cm³": 5.24}, "site": "cell 1, site 167, an O that was chosen at random, apart from its cell's others", "charges": [{"charge": "−2", "start": {"it_is": "an oxide ion", "its_anions": [{"atom": "O", "its_metals_(and_how_many_O_each_has)": "Ga at 1.91 Å (5 O), Zn at 1.94 Å (4 O), Zn at 2.25 Å (4 O), In at 2.29 Å (6 O)", "Bader_charge_e": -1.29}]}, "other_charges'_lowest_forms,_with_electrons_at_the_conduction_edge": {"0": {"away_Å": 1.5, "over_this_start,_with_that_move_but_no_barrier_eV": {"r²SCAN": 2.14, "HSE06": 2.57, "DD-PBE0": 3.61, "HISS": 3.33, "HSE06, relaxed": 2.61}}, "−1": {"away_Å": 0.1, "over_this_start,_with_that_move_but_no_barrier_eV": {"r²SCAN": 1.24, "HSE06": 1.74, "DD-PBE0": 2.3, "HISS": 2.23, "HSE06, relaxed": 1.71}}}, "search": "64 relaxations at neighbouring places, 33 NEBs and 29 saddles, some of which may be the same", "hops": [{"hop": "the spare oxide ion moves on", "the_spare's_place_moves,_whichever_O_takes_it,_by_Å": 3.36, "saddles_on_the_way": 5, "film's_change": {"furthest_move": "O by 1.75 Å", "move_over_0.5_Å": "13 O, 5 Zn, 2 In and 2 Ga", "bonds_broken": "5 In–O, 2 Ga–O and 5 Zn–O", "bonds_made": "7 In–O, 2 Ga–O and 5 Zn–O"}, "saddle": {"its_unstable_mode_moves_most": "In", "moving_O's_metals": "Zn at 1.92 Å (4 O), Zn at 2.00 Å (4 O), In at 2.09 Å (5 O)", "atoms_within_3.5_Å_of_the_moving_O_xyz": "O 0.00 0.00 0.00; Zn -1.15 1.53 -0.06; Zn 1.88 -0.51 0.46; In -0.37 -1.81 -0.98; O 1.53 -2.29 -0.25; O -2.84 0.44 -0.51; O 0.08 -0.02 3.02; In -1.14 -1.63 2.36; O 2.98 0.68 -0.62; O -1.50 -2.70 0.65; O -1.38 2.61 1.67", "imaginary_wavenumber_cm⁻¹": 60}, "end": {"it_is": "an oxide ion", "its_anions": [{"atom": "O", "its_metals_(and_how_many_O_each_has)": "Zn at 1.99 Å (4 O), Zn at 2.02 Å (4 O), In at 2.21 Å (6 O), In at 2.34 Å (6 O)", "Bader_charge_e": -1.29}]}, "end_over_the_start_eV": {"r²SCAN": 0.85, "HSE06": 1.06, "DD-PBE0": 1.13, "HISS": 1.21, "HSE06, relaxed": 1.07}, "barrier_eV": {"r²SCAN": 1.02, "HSE06": 1.19, "DD-PBE0": 1.24, "HISS": 1.29, "HSE06, relaxed": 1.19}, "barrier's_range_across_methods": {"eV": 0.27, "percent_of_their_mean": 23}, "zero-point_change_eV": -0.04, "other_saddles_that_slow_it": [{"over_r²SCAN's_highest_eV": {"r²SCAN": -0.05, "HSE06": -0.1, "DD-PBE0": -0.13, "HISS": -0.19}, "imaginary_wavenumber_cm⁻¹": 49, "zero-point_change_eV": -0.01, "prefactor_THz": {"100 °C": 11.0, "250 °C": 11.0, "400 °C": 11.0}}], "rates": {"100 °C": {"prefactor_THz": 25.0, "log10_of_the_rate_per_second": {"r²SCAN": -0.5, "HSE06": -2.7, "DD-PBE0": -3.4, "HISS": -4.0, "HSE06, relaxed": -2.7}, "range_in_decades": 3.5}, "250 °C": {"prefactor_THz": 23.0, "log10_of_the_rate_per_second": {"r²SCAN": 3.3, "HSE06": 1.8, "DD-PBE0": 1.4, "HISS": 0.9, "HSE06, relaxed": 1.8}, "range_in_decades": 2.4}, "400 °C": {"prefactor_THz": 22.0, "log10_of_the_rate_per_second": {"r²SCAN": 5.5, "HSE06": 4.3, "DD-PBE0": 4.0, "HISS": 3.7, "HSE06, relaxed": 4.3}, "range_in_decades": 1.8}}, "notes": ["Its rates count the other saddle given too, while the barrier and the prefactor beside them are those of r²SCAN's highest alone. A height over it is from single points at both saddles, as the search left them, with spin tested only at a narrow gap. Relaxed HSE06 takes HSE06's.", "Much of the cell rearranges on the way, so its barrier and prefactor may depend strongly on the cell's size."]}, {"hop": "the spare oxide ion moves on", "the_spare's_place_moves,_whichever_O_takes_it,_by_Å": 4.47, "saddles_on_the_way": 1, "film's_change": {"furthest_move": "O by 1.99 Å", "move_over_0.5_Å": "6 O, 4 Zn and 2 In", "bonds_broken": "4 In–O, 1 Ga–O and 4 Zn–O", "bonds_made": "4 In–O and 3 Zn–O"}, "saddle": {"its_unstable_mode_moves_most": "O", "moving_O's_metals": "Ga at 1.81 Å (4 O), In at 2.03 Å (5 O), Zn at 2.49 Å (5 O)", "atoms_within_3.5_Å_of_the_moving_O_xyz": "O 0.00 0.00 0.00; Ga -1.49 -0.31 0.98; In 0.12 1.96 -0.53; Zn -1.25 -0.96 -1.93; Zn 1.12 0.20 2.29; O -1.22 0.97 -2.17; O -0.61 -1.23 2.31; O 1.21 2.01 1.36; O -2.45 -1.59 0.04; O -2.52 0.91 1.84; O 0.01 -2.36 -2.34", "imaginary_wavenumber_cm⁻¹": 116}, "end": {"it_is": "an oxide ion", "its_anions": [{"atom": "O", "its_metals_(and_how_many_O_each_has)": "Ga at 1.83 Å (4 O), Zn at 1.99 Å (4 O), In at 2.07 Å (5 O)", "Bader_charge_e": -1.27}]}, "end_over_the_start_eV": {"r²SCAN": 0.74, "HSE06": 0.78, "DD-PBE0": 0.8, "HISS": 0.84, "HSE06, relaxed": 0.78}, "barrier_eV": {"r²SCAN": 1.39, "HSE06": 1.46, "DD-PBE0": 1.53, "HISS": 1.64, "HSE06, relaxed": 1.46}, "barrier's_range_across_methods": {"eV": 0.25, "percent_of_their_mean": 17}, "zero-point_change_eV": -0.04, "rates": {"100 °C": {"prefactor_THz": 120.0, "log10_of_the_rate_per_second": {"r²SCAN": -4.7, "HSE06": -5.7, "DD-PBE0": -6.6, "HISS": -8.1, "HSE06, relaxed": -5.7}, "range_in_decades": 3.4}, "250 °C": {"prefactor_THz": 110.0, "log10_of_the_rate_per_second": {"r²SCAN": 0.7, "HSE06": -0.1, "DD-PBE0": -0.7, "HISS": -1.8, "HSE06, relaxed": 0.0}, "range_in_decades": 2.4}, "400 °C": {"prefactor_THz": 100.0, "log10_of_the_rate_per_second": {"r²SCAN": 3.6, "HSE06": 3.1, "DD-PBE0": 2.6, "HISS": 1.8, "HSE06, relaxed": 3.1}, "range_in_decades": 1.9}}}], "barriers_of_the_other_hops_that_were_found,_in_r²SCAN_at_the_lower_cutoff_eV": [1.55], "notes": ["While its hops were searched, it settled 0.25 eV under the first search's lowest form, in r²SCAN, and they start from there."]}, {"charge": "0", "start": {"it_is": "a peroxide ion", "bonds": ["O–O at 1.503 Å"], "its_anions": [{"atom": "O", "its_metals_(and_how_many_O_each_has)": "Ga at 1.93 Å (4 O), Zn at 2.25 Å (5 O), In at 2.48 Å (6 O)", "Bader_charge_e": -0.7}, {"atom": "O", "its_metals_(and_how_many_O_each_has)": "Zn at 2.11 Å (5 O), In at 2.15 Å (5 O), Zn at 2.38 Å (5 O)", "Bader_charge_e": -0.72}]}, "other_charges'_lowest_forms,_with_electrons_at_the_conduction_edge": {"−1": {"away_Å": 1.4, "over_this_start,_with_that_move_but_no_barrier_eV": {"r²SCAN": -0.89, "HSE06": -0.83, "DD-PBE0": -1.31, "HISS": -1.1, "HSE06, relaxed": -0.89}}, "−2": {"away_Å": 1.5, "over_this_start,_with_that_move_but_no_barrier_eV": {"r²SCAN": -2.14, "HSE06": -2.57, "DD-PBE0": -3.61, "HISS": -3.33, "HSE06, relaxed": -2.61}}}, "search": "36 relaxations at neighbouring places, 13 NEBs and 17 saddles, some of which may be the same", "hops": [{"hop": "the O–O bond passes to another pair of O", "saddles_on_the_way": 1, "film's_change": {"furthest_move": "O by 1.23 Å", "move_over_0.5_Å": "1 O", "bonds_broken": "2 Zn–O", "bonds_made": "1 Ga–O"}, "saddle": {"its_unstable_mode_moves_most": "O", "bonds": ["O–O at 1.986 Å", "O–O at 2.098 Å"], "its_anions": [{"atom": "O", "its_metals_(and_how_many_O_each_has)": "Zn at 1.88 Å (4 O), Zn at 1.91 Å (4 O), In at 2.25 Å (6 O), Zn at 2.41 Å (4 O)", "Bader_charge_e": -1.0}, {"atom": "O", "its_metals_(and_how_many_O_each_has)": "Ga at 1.98 Å (5 O), In at 2.20 Å (6 O), Zn at 2.49 Å (4 O)", "Bader_charge_e": -0.71}, {"atom": "O", "its_metals_(and_how_many_O_each_has)": "Zn at 1.96 Å (4 O), Ga at 2.06 Å (5 O), In at 2.17 Å (5 O)", "Bader_charge_e": -1.08}], "moving_O's_metals": "Ga at 1.98 Å (5 O), In at 2.20 Å (6 O), Zn at 2.49 Å (4 O)", "atoms_within_3.5_Å_of_the_moving_O_xyz": "O 0.00 0.00 0.00; Ga -1.49 0.43 1.23; O 0.45 1.68 -0.96; O -1.18 -1.55 0.78; In -1.11 0.34 -1.87; Zn 2.04 0.71 -1.25; O -2.53 0.72 -0.30; O -0.76 2.07 1.77; Zn 0.36 -2.11 1.87; Zn 0.64 2.75 0.61; O 0.43 -0.71 -2.85; O 0.52 -0.47 3.02; O -2.11 -1.54 -2.29; O 2.26 2.07 1.64", "imaginary_wavenumber_cm⁻¹": 297}, "end": {"it_is": "a peroxide ion", "bonds": ["O–O at 1.548 Å"], "its_anions": [{"atom": "O", "its_metals_(and_how_many_O_each_has)": "Zn at 1.90 Å (4 O), Zn at 1.93 Å (4 O), In at 2.30 Å (6 O)", "Bader_charge_e": -0.78}, {"atom": "O", "its_metals_(and_how_many_O_each_has)": "Ga at 2.05 Å (5 O), In at 2.25 Å (6 O), Zn at 2.41 Å (4 O)", "Bader_charge_e": -0.68}]}, "end_over_the_start_eV": {"r²SCAN": 0.8, "HSE06": 0.93, "DD-PBE0": 0.97, "HISS": 1.07, "HSE06, relaxed": 0.92}, "barrier_eV": {"r²SCAN": 1.21, "HSE06": 1.74, "DD-PBE0": 1.9, "HISS": 2.14, "HSE06, relaxed": 1.69}, "barrier's_range_across_methods": {"eV": 0.93, "percent_of_their_mean": 54}, "zero-point_change_eV": -0.08, "rates": {"100 °C": {"prefactor_THz": 240.0, "log10_of_the_rate_per_second": {"r²SCAN": -2.0, "HSE06": -9.1, "DD-PBE0": -11.2, "HISS": -14.6, "HSE06, relaxed": -8.4}, "range_in_decades": 12.6}, "250 °C": {"prefactor_THz": 170.0, "log10_of_the_rate_per_second": {"r²SCAN": 2.6, "HSE06": -2.5, "DD-PBE0": -4.0, "HISS": -6.4, "HSE06, relaxed": -2.0}, "range_in_decades": 9.0}, "400 °C": {"prefactor_THz": 140.0, "log10_of_the_rate_per_second": {"r²SCAN": 5.1, "HSE06": 1.1, "DD-PBE0": 0.0, "HISS": -1.9, "HSE06, relaxed": 1.5}, "range_in_decades": 7.0}}, "notes": ["At the saddle, in DD-PBE0 and HISS, it's at least partly spin-polarised, though the structure was found without spin."]}], "barriers_of_the_other_hops_that_were_found,_in_r²SCAN_at_the_lower_cutoff_eV": [1.25, 1.35, 1.38, 1.66, 1.74, 1.87, 2.21], "notes": ["In r²SCAN, HSE06, DD-PBE0, HISS and relaxed HSE06, another charge's lowest form lies under the top of every hop that was found, so it may sooner change its charge in a film that has free electrons. Doing so in place may take more."]}], "note_on_the_runs": "A run of rough relaxations has up to four, with the time of all and the steps of the longest.", "run_times": ["rough r²SCAN relaxations of a search, in our DFT code, 27 runs (169 atoms): 320 to 3,199 s each on 4 vCPUs (AMD EPYC, Intel Xeon).", "rough r²SCAN bands, with their saddles and descents, in our DFT code, 46 runs (169 atoms): 219 to 6,197 s each on 4 vCPUs (AMD EPYC, AMD EPYC 9755, Intel Xeon).", "r²SCAN saddle search and single point, in our DFT code, 3 runs (169 atoms): 347 to 915 s each on 8 vCPUs (Intel Xeon).", "single points in HSE06, DD-PBE0, HISS, with the search for lower states, in our DFT code, 6 runs (169 atoms): 38 to 212 s each on one H100.", "HSE06 saddle search and single point, in our DFT code, 3 runs (169 atoms): 30 to 59 s each on one H100.", "r²SCAN relaxation and single point, in our DFT code, 3 runs (169 atoms): 282 to 397 s each on 8 vCPUs (Intel Xeon).", "HSE06 relaxation and single point, in our DFT code, 3 runs (169 atoms): 22 to 30 s each on one H100.", "the whole cell's rough r²SCAN force constants, by finite differences, in our DFT code, 6 runs (169 atoms): 185 to 272 s each on one H100.", "single points in r²SCAN, HSE06, DD-PBE0, HISS, with the search for lower states, in our DFT code, 2 runs (169 atoms): 41 to 71 s each on one H100."]}